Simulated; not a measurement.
{"formula": "YNi2Zn4", "space_group": "P4_2/mnm", "property": "plasma frequency and Fermi velocity", "method": {"name": "r²SCAN", "program": "The DFT code and BoltzTraP2 26.3.1", "known_error": "In our tests on 28 metals, its plasma frequencies missed the measured ones by 13% in the median and were mostly too high, most of all in the magnets Fe and FeSn, at 1.7 and 2.6 times the measured."}, "notes": ["BoltzTraP2 interpolated the bands from 4280 irreducible k-points. The sums over the Fermi surface are at 300 K, without spin–orbit coupling. The plasma frequency is Drude's, unscreened. All electrons are taken to have one mean free path λ, which isn't calculated. Correlations that make electrons heavier are left out."], "structure": {"cell": {"a": 7.201, "c": 4.031}, "sites": [["Y", "2a", 0, 0, 0], ["Ni", "4f", 0.2769, 0.2769, 0], ["Zn", "8i", 0.1533, 0.5935, 0]], "relaxed_in": "r²SCAN", "starting_structure": "a guess, made by putting other elements into a known structure and scaling its cell"}, "values": {"plasma_frequency_eV": 4.83, "rms_fermi_velocity_1e5_m_per_s": 5.68, "resistivity_times_mean_free_path_1e-16_ohm_m2": 12.7, "lowest_plasma_frequency_eV": 4.36, "highest_plasma_frequency_eV": 5.67, "resistivity_times_mean_free_path_along_best_axis_1e-16_ohm_m2": 9.91, "resistivity_times_mean_free_path_along_worst_axis_1e-16_ohm_m2": 14.8}, "ground_state": {"method": "r²SCAN", "program": "dft", "energy_above_hull_meV_per_atom": 44, "magnetic_order": "none"}, "notes_on_the_results": {"notes": ["The plasma frequency is 4.36 eV in the ab plane and 5.67 along c, with a root mean square of 4.83. On their own k-mesh, these sums have 0.41 states per eV and atom at the Fermi level.", "The resistivity times λ is 14.8 × 10⁻¹⁶ Ω m² in the ab plane and 9.91 along c, with a harmonic mean of 12.7."]}, "run_times": {"this_property": ["r²SCAN single point with band energies (14 atoms, 216 k-points, bands at 48 k-points): 36 s on 4 vCPUs (Intel Xeon).", "r²SCAN single point with band energies, 14 runs (14 atoms, 216 k-points): from 11 s (bands at 255 k-points) to 43 s (bands at 1,070 k-points) on 16 vCPUs, summing to 6.9 min.", "BoltzTraP2, band interpolation and Boltzmann transport, 5 runs (14 atoms, 8 bands): from 5 s (48 irreducible k-points) to 21 s (1,600 irreducible k-points) on 4 vCPUs (Intel Xeon), summing to 48 s.", "BoltzTraP2, band interpolation and Boltzmann transport (14 atoms, 8 bands, 4,280 irreducible k-points): 96 s on 32 vCPUs (AMD EPYC).", "Together these used 2.8 vCPU-hours."]}}